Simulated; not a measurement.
{"material": "Amm2 BaTiO₃(100) on P4₂/mnm GeO₂(100)", "family": "junctions of semiconductors and insulators", "design": {"substrate": "GeO2", "film": "BaTiO3 Amm2", "fit": 1}, "method": "One abrupt interface between two stoichiometric slabs in vacuum, at 0 K, with the film strained to the substrate. Indices are on the axes of each space group's standard setting. Each crystal was relaxed beforehand in r²SCAN+rVV10 in VASP. The learned potential PET-MAD ranked its faces and endings, and with D3 chose the arrangement, and but for magnetic metals and some other magnets set the film's thinning and inner displacements and each slab's far face, which DFT holds as they are. r²SCAN+rVV10 in our DFT code (PAW, 480 eV, dipole correction) relaxed up to 6 Å on each side of the interface, and the same atoms of each slab alone, for up to three pairs of endings. The values are those of the pair with the highest work of separation less the cost of its two cuts, which is the potential's less what the bare slabs gain in DFT. Band edges are those of the unstrained bulk crystals in HSE06, plus any spin–orbit shift from r²SCAN in VASP, lined up by the atoms' potentials in each slab's middle, and followed to the interface along any field there.", "check_against_measurements": {"summary": "The valence offsets were compared with published measurements on 103 pairs, whatever face was measured, and the conduction offsets on 40, many of them derived from measured gaps. They were 0.91 and 0.93 eV off (root mean square). Half of the valence offsets were within 0.38 eV, but 19 missed by over 1 eV, and the worst by 3.9 eV. Sorted afterwards, those with a face that is said to be made neutral by a partly filled plane, or with a warning of a field, did no better than predicting no change, and those with a gap of over 6 eV were about 1.2 eV off. The work and the dipole are unchecked. About a fifth of the library was added after this comparison: most of its magnets, ordered alloys and semimetals, every crystal of over 24 atoms, and those with Pr, Nd or a noble gas.", "properties": {"valence offset": {"bar": "missed, with a mean error in a change of 0.92 eV, against a bar of 0.35 and 1.76 for predicting no change", "least_change_taken_as_resolved": "0.95 eV"}, "conduction offset": {"bar": "missed, with a mean error in a change of 0.70 eV, against a bar of 0.35 and 1.42 for predicting no change", "least_change_taken_as_resolved": "0.95 eV"}}}, "warnings": ["Nothing tests how far the two crystals would react in time, or whether this interface could be grown. Other faces, endings or oxygen contents can give very different values."], "caution": "Some of these results are doubtful; see the notes after them.", "substrate": {"formula": "GeO2", "space_group": "P4_2/mnm", "lattice_lengths_A": [4.4, 4.4, 2.875], "face": "(100)", "cells_in_the_ending": 1, "outer_planes_before_relaxing": "O, Ge at 0.9 Å, O at 1.7 Å, O at 2.2 Å", "on_the_relaxed_bare_face": "each element's outermost atom lies at a depth of 0.0 Å for O and 1.0 Å for Ge", "hse06_gap_eV": 3.75, "r2scan_rvv10_gap_without_spin_orbit_coupling_eV": 2.51, "spin_orbit_coupling_included": true, "bare_ionisation_energy_eV": 9.57, "bare_electron_affinity_eV": 5.82}, "film": {"formula": "BaTiO3", "space_group": "Amm2", "lattice_lengths_A": [3.972, 5.668, 5.683], "face": "(100)", "cells_in_the_ending": 1, "outer_planes_before_relaxing": "TiO₂, BaO at 2.0 Å", "on_the_relaxed_bare_face": "each element's outermost atom lies at a depth of 0.0 Å for O, 0.1 Å for Ti and 1.9 Å for Ba", "note": "The lattice lengths are the unstrained crystal's, and the bare levels the strained film's.", "hse06_gap_eV": 3.52, "r2scan_rvv10_gap_without_spin_orbit_coupling_eV": 2.44, "spin_orbit_coupling_included": true, "bare_ionisation_energy_eV": 7.41, "bare_electron_affinity_eV": 3.89}, "fit": "3 cells of BaTiO₃(100) on 4 of GeO₂(100), with [010] along [001], in 50.6 Å² and 171 atoms; the film is strained by +3.2% and +1.5% in the plane and −1.2% along its normal", "values": {"valence_offset_eV": 0.81, "conduction_offset_eV": 0.58, "work_of_separation_J_per_m2": 1.17, "shortest_distance_across_A": 1.81, "interface_dipole_eV": -1.35, "alignment": "staggered (type II), with the lower conduction edge in GeO₂ and the higher valence edge in BaTiO₃"}, "standard_errors": {}, "definitions": {"valence_offset_eV": "The film's valence edge less the substrate's.", "conduction_offset_eV": "The film's conduction edge less the substrate's.", "work_of_separation_J_per_m2": "The energy to part the interface into two relaxed slabs, with the film still strained.", "shortest_distance_across_A": "The shortest distance between an atom of the substrate and one of the film.", "interface_dipole_eV": "How far joining raises the film's levels against the substrate's, from where a common vacuum level puts them."}, "search": ["the learned potential PET-MAD, with D3's dispersion, relaxed 32 placings of 2 pairs of endings, and has a work of separation of 0.84 J/m² for this one", "GeO₂ ends, before relaxing and in one cell of its face, in O, Ge at 0.9 Å, O at 1.7 Å, O at 2.2 Å", "BaTiO₃ ends, before relaxing and in one cell of its face, in TiO₂, BaO at 2.0 Å"], "other_endings": ["in the same DFT with BaTiO₃ ending in BaO, TiO₂ at 2.0 Å, which ranks 0.70 J/m² behind: valence offset +3.51 eV, conduction offset +3.28 eV, dipole −1.98 eV and work of separation 0.48 J/m², with a bare ionisation energy of 4.08 eV for BaTiO₃ and Ba–O nearest across (its joined cell's furthest atom, of O, moved 0.31 Å; less sure, for a field in a slab and charge in r²SCAN's own bands)"], "bonding": "shortest distance across 1.81 Å (O–Ge, the film's atom first); contacts within 1.17 times their covalent radii and 0.7 Å of both atoms' shortest: O–Ge 2.0 per nm² at 1.81 Å, Ti–O 5.9 per nm² at 2.04–2.34 Å", "structure": {"cell_A": [[-5.751, 0.0, 0.0], [-2.875, -8.799, 0.0], [0.0, 0.0, 50.4]], "symbols": "O Ge O O Ge O O Ge O O Ge O O Ge O O Ge O O Ge O O Ge O O Ge O O Ge O O Ge O O Ge O O Ge O O Ge O O Ge O O Ge O O Ge O O Ge O O Ge O O Ge O O Ge O O Ge O O Ge O O Ge O O Ge O O Ge O O Ge O O Ge O O Ge O O Ge O O Ge O O Ge O Ba O Ti O O Ba O Ti O O Ba O Ti O O Ba O Ti O O Ba O Ti O O Ba O Ti O O Ba O Ti O O Ba O Ti O O Ba O Ti O O Ba O Ti O O Ba O Ti O O Ba O Ti O O Ba O Ti O O Ba O Ti O O Ba O Ti O O", "substrate_atoms": 96, "positions_from_the_learned_potential_A": [[-5.75, -2.8, 6.74], [-4.31, -2.27, 7.71], [-5.75, -1.2, 8.48], [-4.31, -3.48, 9.09], [-5.75, -4.4, 9.91], [-4.31, -0.85, 10.75], [-5.75, -3.05, 11.26], [-4.31, -2.2, 12.11], [-5.75, -1.34, 12.97], [-4.31, -3.54, 13.46], [-5.75, -4.4, 14.31], [-4.31, -0.86, 15.17], [-5.75, -3.06, 15.66], [-4.31, -2.2, 16.51], [-5.75, -1.34, 17.37], [-4.31, -3.54, 17.85], [-5.75, -4.4, 18.71], [-4.31, -0.85, 19.59], [-5.75, -3.07, 20.13], [-4.31, -2.19, 20.93], [-5.73, -1.28, 21.8], [-4.31, -3.41, 22.45], [-5.77, -4.51, 23.1], [-4.31, -0.28, 24.21], [-2.88, -2.8, 6.74], [-1.44, -2.27, 7.71], [-2.88, -1.2, 8.48], [-1.44, -3.48, 9.09], [-2.88, -4.4, 9.91], [-1.44, -0.85, 10.75], [-2.88, -3.05, 11.26], [-1.44, -2.2, 12.11], [-2.88, -1.34, 12.97], [-1.44, -3.54, 13.46], [-2.88, -4.4, 14.31], [-1.44, -0.86, 15.17], [-2.88, -3.06, 15.66], [-1.44, -2.2, 16.51], [-2.88, -1.34, 17.37], [-1.44, -3.54, 17.85], [-2.88, -4.4, 18.71], [-1.44, -0.85, 19.6], [-2.88, -3.07, 20.13], [-1.44, -2.19, 20.94], [-2.9, -1.28, 21.8], [-1.44, -3.38, 22.4], [-2.85, -4.51, 23.1], [-1.43, -0.66, 24.03], [-5.75, -7.2, 6.74], [-4.31, -6.67, 7.71], [-5.75, -5.6, 8.48], [-4.31, -7.88, 9.09], [-5.75, -8.8, 9.91], [-4.31, -5.25, 10.75], [-5.75, -7.45, 11.26], [-4.31, -6.6, 12.11], [-5.75, -5.74, 12.97], [-4.31, -7.94, 13.46], [-2.88, 0.0, 14.31], [-4.31, -5.26, 15.17], [-5.75, -7.46, 15.66], [-4.31, -6.6, 16.51], [-5.75, -5.74, 17.37], [-4.31, -7.94, 17.85], [-2.88, 0.0, 18.71], [-4.31, -5.24, 19.57], [-5.74, -7.46, 20.07], [-4.31, -6.57, 20.88], [-5.75, -5.67, 21.7], [-4.31, -7.76, 22.37], [-5.74, -8.8, 23.1], [-4.31, -5.2, 24.01], [-2.88, -7.2, 6.74], [-7.19, -6.67, 7.71], [-2.88, -5.6, 8.48], [-7.19, -7.88, 9.09], [-2.88, -8.8, 9.91], [-7.19, -5.25, 10.75], [-2.88, -7.45, 11.26], [-7.19, -6.6, 12.11], [-2.88, -5.74, 12.97], [-7.19, -7.94, 13.46], [0.0, 0.0, 14.31], [-7.19, -5.26, 15.17], [-2.88, -7.46, 15.66], [-7.19, -6.6, 16.51], [-2.88, -5.74, 17.37], [-7.19, -7.94, 17.85], [0.0, 0.0, 18.71], [-7.19, -5.24, 19.57], [-2.89, -7.46, 20.07], [-7.19, -6.59, 20.87], [-2.88, -5.67, 21.7], [-7.19, -7.8, 22.28], [-2.88, -8.8, 23.1], [-7.19, -5.15, 23.99], [-4.3, -8.0, 43.6], [-1.44, -2.33, 43.66], [-1.43, -2.09, 41.8], [-5.79, -0.83, 41.78], [-2.83, -0.83, 41.78], [-4.31, -8.03, 39.78], [-1.44, -2.32, 39.79], [-1.43, -2.06, 37.84], [-5.8, -0.87, 37.84], [-2.83, -0.86, 37.84], [-4.31, -8.04, 35.88], [-1.44, -2.31, 35.88], [-1.43, -2.06, 33.92], [-5.8, -0.87, 33.92], [-2.83, -0.86, 33.92], [-4.31, -8.04, 31.96], [-1.44, -2.31, 31.96], [-1.43, -2.06, 29.99], [-5.8, -0.86, 30.01], [-2.82, -0.86, 30.01], [-4.31, -7.97, 27.96], [-1.44, -2.39, 28.09], [-1.43, -1.98, 26.23], [-5.81, -0.87, 26.34], [-2.81, -0.87, 26.33], [-4.3, -2.14, 43.6], [-4.31, -5.27, 43.66], [-4.31, -5.02, 41.8], [-2.92, -3.77, 41.78], [-5.71, -3.76, 41.78], [-4.31, -2.17, 39.78], [-4.31, -5.25, 39.79], [-4.3, -5.0, 37.84], [-2.92, -3.8, 37.84], [-5.71, -3.79, 37.84], [-4.31, -2.17, 35.88], [-4.32, -5.25, 35.88], [-4.3, -5.0, 33.92], [-2.92, -3.8, 33.92], [-5.71, -3.79, 33.92], [-4.31, -2.17, 31.96], [-4.32, -5.25, 31.96], [-4.31, -5.0, 29.98], [-2.93, -3.8, 30.03], [-5.69, -3.8, 30.02], [-4.31, -2.18, 28.02], [-4.31, -5.2, 28.01], [-4.32, -4.92, 26.09], [-2.94, -3.76, 26.01], [-5.69, -3.76, 26.01], [-7.18, -5.07, 43.6], [-7.19, -8.2, 43.66], [-7.18, -7.96, 41.8], [-5.79, -6.7, 41.78], [-2.83, -6.7, 41.78], [-7.18, -5.1, 39.78], [-7.19, -8.18, 39.79], [-7.18, -7.93, 37.84], [-5.8, -6.74, 37.84], [-2.83, -6.73, 37.84], [-7.18, -5.1, 35.88], [-7.19, -8.18, 35.88], [-7.18, -7.93, 33.92], [-5.8, -6.74, 33.92], [-2.83, -6.73, 33.92], [-7.18, -5.1, 31.96], [-7.19, -8.18, 31.96], [-7.18, -7.9, 29.98], [-5.79, -6.7, 30.03], [-2.83, -6.7, 30.02], [-7.19, -5.11, 27.88], [-7.18, -8.12, 28.1], [-7.18, -7.98, 26.16], [-5.82, -6.81, 26.06], [-2.8, -6.82, 26.05]], "relaxed_positions_A": [[-5.75, -2.8, 6.74], [-4.31, -2.27, 7.71], [-5.75, -1.2, 8.48], [-4.31, -3.48, 9.09], [-5.75, -4.4, 9.91], [-4.31, -0.85, 10.75], [-5.75, -3.05, 11.26], [-4.31, -2.2, 12.11], [-5.75, -1.34, 12.97], [-4.31, -3.54, 13.46], [-5.75, -4.4, 14.31], [-4.31, -0.86, 15.17], [-5.75, -3.06, 15.66], [-4.31, -2.2, 16.51], [-5.75, -1.34, 17.37], [-4.31, -3.54, 17.85], [-5.75, -4.4, 18.71], [-4.32, -0.88, 19.57], [-5.75, -3.08, 20.1], [-4.32, -2.23, 20.95], [-5.75, -1.29, 21.76], [-4.31, -3.42, 22.45], [-5.71, -4.54, 23.04], [-4.41, -0.37, 24.14], [-2.88, -2.8, 6.74], [-1.44, -2.27, 7.71], [-2.88, -1.2, 8.48], [-1.44, -3.48, 9.09], [-2.88, -4.4, 9.91], [-1.44, -0.85, 10.75], [-2.88, -3.05, 11.26], [-1.44, -2.2, 12.11], [-2.88, -1.34, 12.97], [-1.44, -3.54, 13.46], [-2.88, -4.4, 14.31], [-1.44, -0.86, 15.17], [-2.88, -3.06, 15.66], [-1.44, -2.2, 16.51], [-2.88, -1.34, 17.37], [-1.44, -3.54, 17.85], [-2.88, -4.4, 18.71], [-1.44, -0.88, 19.58], [-2.88, -3.08, 20.11], [-1.45, -2.23, 20.94], [-2.91, -1.32, 21.78], [-1.39, -3.41, 22.38], [-2.77, -4.32, 23.42], [-1.52, -0.65, 24.01], [-5.75, -7.2, 6.74], [-4.31, -6.67, 7.71], [-5.75, -5.6, 8.48], [-4.31, -7.88, 9.09], [-5.75, -8.8, 9.91], [-4.31, -5.25, 10.75], [-5.75, -7.45, 11.26], [-4.31, -6.6, 12.11], [-5.75, -5.74, 12.97], [-4.31, -7.94, 13.46], [-2.88, 0.0, 14.31], [-4.31, -5.26, 15.17], [-5.75, -7.46, 15.66], [-4.31, -6.6, 16.51], [-5.75, -5.74, 17.37], [-4.31, -7.94, 17.85], [-2.88, 0.0, 18.71], [-4.31, -5.25, 19.52], [-5.74, -7.46, 20.06], [-4.28, -6.55, 20.88], [-5.72, -5.67, 21.64], [-4.35, -7.79, 22.34], [-5.81, -8.82, 23.04], [-4.28, -5.29, 23.98], [-2.88, -7.2, 6.74], [-7.19, -6.67, 7.71], [-2.88, -5.6, 8.48], [-7.19, -7.88, 9.09], [-2.88, -8.8, 9.91], [-7.19, -5.25, 10.75], [-2.88, -7.45, 11.26], [-7.19, -6.6, 12.11], [-2.88, -5.74, 12.97], [-7.19, -7.94, 13.46], [0.0, 0.0, 14.31], [-7.19, -5.26, 15.17], [-2.88, -7.46, 15.66], [-7.19, -6.6, 16.51], [-2.88, -5.74, 17.37], [-7.19, -7.94, 17.85], [0.0, 0.0, 18.71], [-7.19, -5.25, 19.53], [-2.88, -7.47, 20.05], [-7.2, -6.55, 20.89], [-2.87, -5.67, 21.71], [-7.2, -7.84, 22.25], [-2.95, -8.81, 23.04], [-7.07, -5.31, 23.89], [-4.54, -8.24, 43.43], [-1.67, -2.57, 43.49], [-1.67, -2.33, 41.62], [-6.03, -1.07, 41.61], [-3.06, -1.07, 41.61], [-4.54, -8.27, 39.61], [-1.67, -2.55, 39.62], [-1.66, -2.3, 37.67], [-6.03, -1.11, 37.67], [-3.07, -1.1, 37.67], [-4.54, -8.27, 35.71], [-1.67, -2.55, 35.71], [-1.66, -2.3, 33.75], [-6.03, -1.11, 33.75], [-3.07, -1.1, 33.75], [-4.54, -8.27, 31.79], [-1.67, -2.55, 31.79], [-1.69, -2.33, 29.81], [-6.05, -1.13, 29.79], [-3.06, -1.11, 29.82], [-4.56, -8.26, 27.98], [-1.73, -2.62, 27.77], [-1.76, -1.99, 25.92], [-5.94, -0.97, 26.19], [-3.08, -0.89, 26.26], [-4.54, -2.37, 43.43], [-4.55, -5.5, 43.49], [-4.54, -5.26, 41.62], [-3.15, -4.0, 41.61], [-5.94, -4.0, 41.61], [-4.54, -2.4, 39.61], [-4.55, -5.49, 39.62], [-4.54, -5.23, 37.67], [-3.16, -4.04, 37.67], [-5.94, -4.03, 37.67], [-4.54, -2.41, 35.71], [-4.55, -5.48, 35.71], [-4.54, -5.23, 33.75], [-3.16, -4.04, 33.75], [-5.94, -4.03, 33.75], [-4.54, -2.41, 31.79], [-4.55, -5.48, 31.79], [-4.52, -5.25, 29.83], [-3.14, -4.02, 29.83], [-5.93, -4.05, 29.79], [-4.59, -2.52, 27.8], [-4.41, -5.54, 27.87], [-4.77, -5.69, 25.91], [-2.66, -3.25, 24.87], [-5.64, -4.16, 25.99], [-7.41, -5.31, 43.43], [-7.42, -8.44, 43.49], [-7.42, -8.19, 41.62], [-6.03, -6.93, 41.61], [-3.06, -6.93, 41.61], [-7.42, -5.34, 39.61], [-7.42, -8.42, 39.62], [-7.41, -8.17, 37.67], [-6.03, -6.97, 37.67], [-3.07, -6.96, 37.67], [-7.42, -5.34, 35.71], [-7.42, -8.41, 35.71], [-7.41, -8.17, 33.75], [-6.03, -6.97, 33.75], [-3.07, -6.96, 33.75], [-7.42, -5.34, 31.79], [-7.42, -8.41, 31.79], [-7.42, -8.13, 29.88], [-6.03, -6.93, 29.86], [-3.06, -6.93, 29.92], [-7.43, -5.31, 27.74], [-7.46, -8.28, 27.96], [-7.56, -8.32, 26.1], [-6.0, -6.99, 25.98], [-3.03, -6.98, 25.9]], "largest_force_eV_per_A": 0.043}, "notes_on_the_results": {"warnings": ["In the slab of BaTiO₃, the elements' potentials have shifted from the bulk's by amounts that differ by 0.48 eV, and their mean places its edges.", "The joined cell has rearranged, moving an atom of O in BaTiO₃ by 1.4 Å, and another search could end elsewhere."]}, "run_times": ["structure search with the learned potential PET-MAD and D3 (171 atoms): 814 s on 16 vCPUs (AMD EPYC).", "r²SCAN+rVV10 potentials and edges of a bulk crystal in our DFT code, 2 runs (5 to 6 atoms): 4 to 17 s each on 16 vCPUs (AMD EPYC, Intel Xeon).", "HSE06 band edges of a bulk crystal in our DFT code, 2 runs (5 to 6 atoms): 5 to 19 s each on 16 vCPUs (AMD EPYC, Intel Xeon).", "r²SCAN+rVV10 relaxation of a slab in our DFT code, 6 runs (75 to 171 atoms): 67 to 2,322 s each on 16 vCPUs (AMD EPYC, Intel Xeon).", "r²SCAN+rVV10 single point of a slab in our DFT code, 5 runs (75 to 171 atoms): 64 to 546 s each on 16 vCPUs (AMD EPYC, Intel Xeon)."]}